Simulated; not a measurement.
{"material": "amorphous Al₄₀Y₃₇Si₂₃ oxide", "family": "silicate, aluminate and oxynitride glasses", "design": {"Al": 40, "Mg": 0, "Sr": 0, "La": 0, "Y": 37, "Sc": 0, "Ta": 0, "Ti": 0, "nitrogen": 0}, "nominal_atomic_percent": {"Al": 15.3, "Y": 14.15, "Si": 8.79, "O": 61.76}, "method": "One small cell of this glass, which a learned potential quenched from the melt. r²SCAN in the DFT code relaxed the atoms without spin, in a cell whose volume the potential had set, and HSE06 was run on the result. A gap lies between a cell's highest filled and lowest empty levels at Γ, so tail and defect states count. The formation energy is from the elements' crystals and O₂ and N₂ molecules, with no correction. The quench is many orders of magnitude faster than any real melt's, and the glass has no hydrogen or pores, so a deposited film may be denser or lighter. This composition may crystallise or unmix when it is really melted.", "check_against_measurements": "None of these values has been checked against measurements.", "atoms_in_the_cell": {"Al": 13, "O": 50, "Si": 7, "Y": 11}, "shows_crystalline_order": false, "formation_energy_ev_per_atom": -3.325, "r2scan_gap_ev": 4.328, "hse06_gap_ev": 5.391, "relaxation": {"converged": true, "steps": 9, "energy_change_ev": -0.088, "largest_force_left_ev_per_angstrom": 0.038}, "structure_from_the_learned_potential": {"cubic_cell_side_angstrom": 10.135, "positions_angstrom": {"Al": [[5.224, 8.047, 0.482], [2.863, 5.189, 2.023], [0.928, 3.287, 0.9], [3.347, 0.912, 5.186], [1.17, 9.449, 6.84], [0.063, 0.333, 0.011], [0.289, 1.255, 4.634], [4.634, 2.775, 0.478], [6.554, 0.408, 5.388], [8.833, 1.068, 7.445], [8.724, 5.4, 1.559], [5.242, 8.137, 6.758], [5.63, 5.361, 0.432]], "O": [[6.015, 4.838, 5.095], [3.707, 2.103, 9.275], [4.774, 6.518, 9.522], [5.42, 6.677, 1.742], [1.071, 1.503, 0.909], [1.395, 5.094, 6.719], [1.995, 1.559, 4.085], [8.491, 10.086, 0.535], [2.877, 2.319, 6.339], [6.242, 6.616, 7.079], [9.778, 1.538, 8.896], [9.443, 3.939, 0.895], [0.185, 0.754, 6.386], [3.31, 5.582, 3.69], [1.618, 3.931, 9.527], [9.932, 0.143, 3.381], [0.328, 8.026, 6.29], [9.228, 5.851, 8.24], [7.103, 1.217, 8.644], [1.775, 3.854, 2.316], [6.657, 8.962, 6.085], [8.652, 9.472, 8.137], [8.344, 7.53, 4.262], [7.403, 5.469, 0.459], [5.048, 1.174, 5.763], [4.402, 9.256, 7.814], [5.91, 9.162, 1.877], [6.522, 8.682, 9.514], [0.811, 8.971, 0.717], [9.474, 3.452, 7.244], [5.938, 3.599, 9.743], [4.055, 0.151, 3.506], [8.298, 5.104, 3.284], [3.64, 8.959, 0.205], [0.626, 5.915, 4.094], [1.729, 8.121, 2.908], [2.022, 6.392, 0.974], [7.814, 1.436, 6.025], [2.449, 9.564, 5.64], [8.933, 5.526, 5.78], [5.135, 1.656, 1.697], [4.345, 4.627, 7.29], [4.315, 7.488, 5.417], [9.609, 6.973, 1.722], [2.418, 7.626, 8.182], [4.155, 4.387, 1.114], [6.822, 3.912, 7.227], [1.836, 10.041, 8.452], [6.755, 0.533, 3.627], [9.938, 2.933, 4.565]], "Si": [[9.183, 6.136, 4.216], [5.416, 0.381, 2.631], [3.123, 8.969, 8.785], [9.949, 5.006, 7.079], [1.016, 7.555, 1.542], [7.531, 9.894, 9.323], [5.782, 5.09, 6.718]], "Y": [[2.878, 5.622, 8.78], [1.83, 3.849, 4.588], [2.129, 7.365, 5.001], [5.106, 2.348, 7.664], [8.387, 7.645, 6.869], [8.111, 3.809, 9.183], [7.963, 3.491, 5.202], [1.688, 2.245, 8.147], [8.294, 9.154, 2.63], [5.343, 6.461, 3.842], [2.052, 0.124, 2.369]]}}, "structure_relaxed_by_dft": {"cubic_cell_side_angstrom": 10.135, "positions_angstrom": {"Al": [[5.239, 8.069, 0.451], [2.837, 5.187, 2.022], [0.913, 3.268, 0.917], [3.356, 0.904, 5.199], [1.159, 9.467, 6.837], [0.085, 0.329, 0.012], [0.268, 1.274, 4.65], [4.639, 2.803, 0.485], [6.576, 0.394, 5.39], [8.875, 1.162, 7.444], [8.732, 5.383, 1.564], [5.246, 8.139, 6.734], [5.635, 5.391, 0.426]], "O": [[5.96, 4.812, 5.097], [3.734, 2.098, 9.29], [4.788, 6.549, 9.509], [5.469, 6.712, 1.726], [1.091, 1.481, 0.933], [1.338, 4.982, 6.699], [1.981, 1.572, 4.121], [8.503, 10.099, 0.523], [2.93, 2.291, 6.376], [6.236, 6.613, 7.056], [9.816, 1.564, 8.928], [9.42, 3.905, 0.919], [0.224, 0.801, 6.402], [3.295, 5.589, 3.682], [1.609, 3.911, 9.552], [9.918, 0.139, 3.413], [0.316, 8.036, 6.316], [9.227, 5.788, 8.248], [7.152, 1.265, 8.642], [1.763, 3.85, 2.331], [6.683, 8.954, 6.091], [8.685, 9.516, 8.113], [8.383, 7.548, 4.268], [7.417, 5.467, 0.455], [5.073, 1.161, 5.744], [4.4, 9.269, 7.771], [5.925, 9.206, 1.832], [6.539, 8.721, 9.474], [0.798, 8.964, 0.735], [9.377, 3.381, 7.232], [5.917, 3.639, 9.74], [4.059, 0.156, 3.492], [8.289, 5.116, 3.286], [3.655, 8.962, 0.164], [0.615, 5.912, 4.103], [1.723, 8.107, 2.905], [2.006, 6.382, 0.96], [7.843, 1.429, 5.997], [2.427, 9.556, 5.623], [8.909, 5.5, 5.781], [5.166, 1.703, 1.718], [4.331, 4.637, 7.311], [4.307, 7.509, 5.393], [9.603, 6.966, 1.726], [2.456, 7.596, 8.143], [4.138, 4.431, 1.091], [6.804, 3.926, 7.228], [1.848, 10.012, 8.446], [6.762, 0.52, 3.624], [9.92, 2.952, 4.562]], "Si": [[9.175, 6.132, 4.229], [5.42, 0.394, 2.622], [3.143, 8.944, 8.75], [9.904, 4.924, 7.077], [1.008, 7.541, 1.54], [7.558, 9.926, 9.293], [5.761, 5.091, 6.717]], "Y": [[2.89, 5.628, 8.817], [1.808, 3.851, 4.601], [2.112, 7.372, 5.01], [5.084, 2.349, 7.644], [8.394, 7.627, 6.923], [8.074, 3.768, 9.221], [7.917, 3.488, 5.206], [1.742, 2.227, 8.192], [8.298, 9.136, 2.604], [5.32, 6.448, 3.833], [2.03, 0.112, 2.413]]}}, "run_times": ["a learned potential's quench at 7 K/ps in LAMMPS, 4 melts to a run, 4 runs (400 atoms): 2,540 to 4,407 s each on 4 vCPUs (AMD EPYC, Intel Xeon).", "a learned potential's quench of 6 small cells in LAMMPS (81 atoms): 228 s on 4 vCPUs (AMD EPYC).", "r²SCAN relaxation, 6 runs (81 atoms): 26 to 80 s each on 16 vCPUs (AMD EPYC, Intel Xeon).", "r²SCAN single point, 6 runs (81 atoms): 8 to 11 s each on 16 vCPUs (AMD EPYC, Intel Xeon).", "HSE06 single point, 6 runs (81 atoms): 16 to 37 s each on 16 vCPUs (AMD EPYC, Intel Xeon)."]}